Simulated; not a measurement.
{"reaction": "InF3 + SiH2Cl2 → In(SiHCl2)F2 + HF", "what": "Silylation in the gas: the SiHCl2 of SiH2Cl2 takes the place of F on In, and that leaves with its H.", "about": "One reaction of two uncharged molecules in the gas. The first is a precursor for atomic layer or chemical vapour deposition, a fragment of one or the product of its earlier exchanges, and the other a co-reactant, etchant, by-product or radical that it may meet. Such reactions run where doses overlap, and are only analogues of those on a surface. The reaction was listed by rule, so the same pair may react faster in another way, and its molecules may never have been made. Each is taken as a monomer, though some, such as BH3 and many of Al's, dimerise. Formulas show which atoms are joined, and no multiple bonds.", "method": {"program": "PySCF 2.15.1, in Gaussian basis sets with density fitting. Elements beyond Kr have scalar-relativistic core potentials, and lighter ones no relativity.", "search": "The learned potential OrbMol-v2 searched each molecule's shapes, conformers and spins. It sought the path from random guesses with the bonds half made, and by drawing the free molecules together, and followed each saddle down on both sides. Isomers of one complex are taken to interconvert freely.", "structures": "The lowest few forms of each molecule and the lowest path's saddles were relaxed in ωB97X-D3(BJ), in def2-TZVP with def2-SVP on C and H. So were that path's intermediates, and the reactants' complex and the deepest one where the potential binds them by over 34 kJ/mol, in one whole spin. That functional also gave the harmonic vibrations (by finite differences), the dipoles, the Mayer bond orders and the Hirshfeld charges, whose free atoms are spherical, spin-restricted Hartree–Fock ones.", "energies": "Single points on those structures in def2-TZVPD, with no counterpoise correction. ωB97M-V is the main method, and each molecule has the spin that is lowest in it. Open shells are unrestricted, and so is a singlet saddle, pair's complex or molecule with a partly filled d shell, where ωB97X-D3(BJ) finds that lower. Those states were tested for stability only in that functional, from which the others start. The d⁰ molecules of Cr, Ru and Os were tested too, unless a doubt says otherwise, but are taken as open shells only where all four functionals prefer that by 8 kJ/mol or more, since exact exchange favours it. Other singlet molecules are restricted and untested. r²SCAN has no exact exchange, and usually puts barriers too low. Spin–orbit coupling is left out, but for the levels of free O, OH and halogen atoms, which are from separate first-order PBE0 runs in our DFT code.", "CCSD(T)": "On restricted Hartree–Fock orbitals with a frozen core, in def2-TZVPP, plus MP2's change on going to def2-QZVPP. It isn't extrapolated to a complete basis. Transition metals' outer s and p shells, and the d shells of Ga to Br and In to I, are correlated in these valence bases with no counterpoise correction, which overbinds their saddles and complexes (by up to 26 kJ/mol, or 39%, in a few tests in MP2).", "thermal_terms": "Ideal gases at 1 bar, of rigid rotors with unscaled harmonic vibrations, each in one conformer. The entropy of modes under about 100 cm⁻¹ is damped by Grimme's formula. All the methods share these terms.", "rates": "Transition-state theory from the free reactants over each saddle, with Eckart's tunnelling. That is in series with their meeting, as hard spheres 5 Å across, and with the products' parting, by detailed balance with such a meeting (or for a single product, with its falling apart at kT/h). They're forward rates, in the limit of high pressure, with any complex in a steady state. An error of 10 kJ/mol changes one eightfold at 300 °C. The shared entropies' error can be tenfold too, and isn't in the spread."}, "known_errors": ["Against measurements on small molecules, ωB97M-V missed three of our five marks. Its reaction enthalpies are off by 7 kJ/mol on average (8%) in 27 cases with no transition metal, which passed, and by 20 (24%) in 14 with one, which missed. Its 16 rates of abstraction are off threefold on average, which passed. Its 12 other rates are off twentyfold, and their changes between like cases by 106%, which missed. The worst are its only two of transition metals: Ti(NMe2)4 with NH3 is ten million times too slow, for no known reason, and Fe(CO)4 with H2, which changes spin, 20,000 times too fast. Its 20 activation energies are off by 7 kJ/mol (42%), which missed. In that order CCSD(T), which lacks that Ti case, is off by 6%, 16%, elevenfold, eightfold and 21%. Four more cases have no calculated rate. Nearly all the rates are of silanes and germanes, and none is of Mo, W, Ru, Rh or Ir, nor of an exchange between centres, a silylation, an addition to an oxo or a transfer of O.", "In 47 random cases with a rate, most of them small, a separate search from other random starts gave one over ten times higher in 1 (2%), by 300,000 times, and over ten times lower in 2.", "DFT refines only the potential's lowest saddle for a stage, unless that fails. "], "molecules": {"InF3": {"spin": "singlet", "reacting_bonds": ["In–F 1.92 Å, order 0.91"], "charges_e": ["In +0.99"], "dipole_D": 0.01, "symmetry_number": 6}, "SiH2Cl2": {"spin": "singlet", "reacting_bonds": ["H–Si 1.47 Å, order 0.94"], "dipole_D": 1.23, "symmetry_number": 2}, "In(SiHCl2)F2": {"spin": "singlet", "reacting_bonds": ["In–Si 2.51 Å, order 0.89"], "charges_e": ["In +0.68"], "dipole_D": 3.93, "symmetry_number": 1}, "HF": {"spin": "singlet", "reacting_bonds": ["H–F 0.93 Å, order 0.97"], "dipole_D": 1.9, "symmetry_number": 1}}, "reaction_enthalpy_at_298_K_kJ_mol": {"ωB97M-V": -2.3, "PW6B95-D3(BJ)": -9.4, "PBE0-D3(BJ)": -16.5, "r²SCAN-D4": -2.5, "CCSD(T)": -1.8, "range": "14.7 kJ/mol, of values near zero", "signs": "too near zero to tell"}, "of_which_zero_point_kJ_mol": -0.2, "reaction_entropy_at_298_K_J_mol_K": -9.1, "ωB97M-V_reaction_free_energy_at_1_bar_kJ_mol": {"100 °C": 1.9, "200 °C": 3.7, "300 °C": 5.5, "400 °C": 7.4}, "paths": [{"whole_spin": "singlet", "tries": 192, "path": "The lowest found. A lower one may exist.", "stages": [{"saddle_between": "the reactants' complex and the products' complex, by descents in DFT", "imaginary_mode_cm-1": "654i", "enthalpy_over_the_free_reactants_at_298_K_kJ_mol": {"ωB97M-V": 87.7, "PW6B95-D3(BJ)": 82.7, "PBE0-D3(BJ)": 71.3, "r²SCAN-D4": 69.4, "CCSD(T)": 89.5, "range": "20.1 kJ/mol, 25% of their mean size", "signs": "agree"}, "of_which_zero_point_kJ_mol": -5.3, "entropy_at_298_K_J_mol_K": -148.9, "parting": ["In–F 2.16 Å, order 0.39", "H–Si 1.90 Å, order 0.42"], "forming": ["In–Si 2.82 Å, order 0.35", "H–F 1.13 Å, order 0.49"], "other_bonds_between_the_two": ["In–Cl 2.61 Å, order 0.34"], "charge_on_the_first_reactants_atoms_e": -0.13, "structure_Å": "In 0.00 0.00 0.00; F 0.50 1.71 0.73; F -1.96 0.28 -0.85; F 0.96 -1.04 -1.31; Cl -2.80 -0.72 3.18; Si -1.83 -1.48 1.55; H -2.13 -0.41 0.02; H -2.17 -2.92 1.46; Cl 0.27 -1.53 2.10"}], "lowest_complexes_found": [{"what": "the products' complex", "enthalpy_over_the_free_reactants_at_298_K_kJ_mol": {"ωB97M-V": -62.4, "PW6B95-D3(BJ)": -65.3, "PBE0-D3(BJ)": -74.6, "r²SCAN-D4": -69.9, "range": "12.2 kJ/mol, 18% of their mean size", "signs": "agree"}, "entropy_at_298_K_J_mol_K": -138.0, "parting": ["In–F 2.34 Å, order 0.28", "H–Si 4.14 Å, order 0.00"], "forming": ["In–Si 2.51 Å, order 0.90", "H–F 1.00 Å, order 0.76"], "other_bonds_between_the_two": ["F–H 1.47 Å, order 0.19"], "charge_on_the_first_reactants_atoms_e": -0.21}, {"what": "the reactants' complex", "enthalpy_over_the_free_reactants_at_298_K_kJ_mol": {"ωB97M-V": -60.7, "PW6B95-D3(BJ)": -58.4, "PBE0-D3(BJ)": -56.9, "r²SCAN-D4": -60.6, "range": "3.8 kJ/mol, 6% of their mean size", "signs": "agree"}, "entropy_at_298_K_J_mol_K": -146.8, "parting": ["In–F 1.98 Å, order 0.66", "H–Si 1.46 Å, order 0.96"], "forming": ["In–Si 3.49 Å, order 0.00", "H–F 2.46 Å, order 0.00"], "other_bonds_between_the_two": ["In–Cl 2.56 Å, order 0.39", "F–Si 2.43 Å, order 0.16"], "charge_on_the_first_reactants_atoms_e": -0.17}]}], "rates": {"°C": [100, 200, 300, 400], "log10_rate_constant_cm3_per_molecule_and_s": {"ωB97M-V": [-26.5, -23.8, -22.1, -20.8], "PW6B95-D3(BJ)": [-25.8, -23.3, -21.6, -20.4], "PBE0-D3(BJ)": [-24.2, -22.0, -20.6, -19.5], "r²SCAN-D4": [-23.9, -21.8, -20.4, -19.4], "CCSD(T)": [-26.7, -24.0, -22.2, -20.9], "range": [2.8, 2.2, 1.8, 1.5]}, "ωB97M-V_log10_chance_per_collision": [-16.9, -14.3, -12.6, -11.4], "ωB97M-V_limited_at_300_°C_by": "a saddle", "ωB97M-V_tunnelling_factor_at_the_highest_saddle": [1.3, 1.2, 1.1, 1.1]}, "run_times": ["search over shapes, conformers and spins, with the learned potential OrbMol-v2, 4 runs (2 to 7 atoms): 12 to 21 s each on 4 vCPUs (AMD EPYC, Intel Xeon).", "ωB97X-D3(BJ) relaxations and vibrations, and single points in four functionals, in PySCF, 3 runs (2 to 5 atoms): 10 to 66 s each on 4 vCPUs (AMD EPYC).", "ωB97X-D3(BJ) relaxations and vibrations, and single points in four functionals, in PySCF (7 atoms): 378 s on 8 vCPUs (AMD EPYC).", "search for a reaction's path, with the learned potential OrbMol-v2, 2 runs (9 atoms): 105 to 162 s each on 16 vCPUs (Intel Xeon).", "ωB97X-D3(BJ) saddle search and vibrations, and single points in four functionals, in PySCF (9 atoms): 1,556 s on 8 vCPUs (AMD EPYC).", "ωB97X-D3(BJ) relaxation of a complex, its vibrations, and single points in four functionals, in PySCF, 2 runs (9 atoms): 693 to 696 s each on 8 vCPUs (AMD EPYC, Intel Xeon).", "CCSD(T) in a triple-zeta basis, and MP2 in that and a quadruple-zeta one, in PySCF (9 atoms): 1,092 s on 16 vCPUs (AMD EPYC).", "CCSD(T) in a triple-zeta basis, and MP2 in that and a quadruple-zeta one, in PySCF, 3 runs (2 to 5 atoms): 4 to 72 s each on 4 vCPUs (AMD EPYC).", "CCSD(T) in a triple-zeta basis, and MP2 in that and a quadruple-zeta one, in PySCF (7 atoms): 734 s on 8 vCPUs (AMD EPYC)."]}